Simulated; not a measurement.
{"property": "ideal tensile strength", "host": "Mo", "host_structure": "bcc", "load": "tension along [1 0 0]", "guest": "S on 1 of 16 Mo sites", "cell": "Mo15S", "series": ["The ideal strength of bcc Mo in tension along [1 0 0], with a guest on 1 of 16 Mo sites", "The ideal strength of bcc Mo in tension along [1 0 0], by its share of S on Mo sites"], "definition": "The crystal is stretched along [1 0 0], which is z, with its atoms and the other five stresses relaxed. The x axis is along [0 1 0]. The guests form an ordered, neutral superlattice, whether or not so much would dissolve. Its planes of guests can set the peak, so a random solution's strength may be quite different. The ideal strength is the first peak of the true stress against the engineering strain, along a path that keeps the cell's periodicity and the symmetry that the load leaves. It is an upper bound for a crystal with no defects, and real ones usually fail far below it.", "method": "r²SCAN, PBEsol and RPBE each relaxed the crystal and followed its own path, in VASP 6.6.1 (a patched build), in a cell of 16 atoms with 432 k-points and Methfessel–Paxton smearing of 0.2 eV. All values are from plane waves to 600 eV and the PAW datasets Mo_sv_GW and S_h. Stresses were corrected for the basis's Pulay stress. An optimiser of ours relaxed whatever the load's symmetry leaves free, until what was left should change the stress by about 1% or 0.02 GPa, though a point, even the peak, can be some 6% high where the crystal is about to give way. The highest point was then nudged, within that symmetry, and relaxed again more tightly. A fall of under 2% or 0.12 GPa isn't counted as a peak. The peak is the highest calculated point, so its strain can be off by half a step, and its stress can be about 2% low. The runs had no spin, and at the highest stress a start from parallel moments found no lower state. With no load, the cell was also relaxed from a shake, which lowered it by 0.24 eV and was kept. The pure host's path, on its own usual k-mesh, was tested near its highest stress, and further back if it was unstable there. The test took the phonons by finite displacements (Phonopy), at the 32 wavevectors of a supercell of 32 atoms with 216 k-points, and long waves in every direction from the elastic constants under that stress. It misses instabilities at other wavevectors, and any that has healed by that strain. Wavevectors are in the conventional cell's reciprocal vectors. There is no spin–orbit coupling, zero-point motion or temperature.", "known_errors": "Values of this sort haven't been checked against measurements. In a sample of cases, a finer k-mesh with less smearing moved most peaks by under 1%, but several metals' by up to 7%. Where a curve pauses, the mesh can also decide whether that pause counts as the first peak, and so change the value severalfold. Single points in a second code, our DFT code, on the same structures gave most peak stresses within 2%, and all over 1 GPa within 6%. A metal's first slope is less certain than its peak. In tests of a metal with a guest, the finer mesh moved changes from the pure host of under 20% by up to 2 percentage points, so a smaller change means little.", "doubts": ["Some of these results are doubtful; see the notes after them."], "peak_stress_GPa": {"r2SCAN": 21.1, "PBEsol": 21.7, "RPBE": 18.3}, "agreement": "The methods span 3.4 GPa, or 17% of their mean size.", "strain_at_the_peak_percent": {"r2SCAN": 15.0, "PBEsol": 12.5, "RPBE": 15.0}, "how_the_path_ends": {"r2SCAN, PBEsol and RPBE": "The stress passes through a smooth peak."}, "earlier_instability": "Whether a distortion that the path forbids sets in earlier wasn't tested. In r²SCAN, in the pure host, no tested phonon or long wave is clearly unstable at a strain of 12.5%, where the stress is 100% of its highest.", "pure_host_peak_stress_on_the_same_k_points_GPa": {"r2SCAN": 31.6, "PBEsol": 30.1, "RPBE": 27.4}, "change_from_the_pure_host_percent": {"r2SCAN": -33.3, "PBEsol": -28.1, "RPBE": -33.3}, "agreement_on_the_change": "The methods agree on the sign. They span 5.2 percentage points, or 16% of their mean size.", "unstrained_crystal": {"space_group": "P4mm (99)", "conventional_cell_to_which_the_indices_refer_as_a_mean_over_the_supercell": {"r2SCAN": {"a_ang": 3.15, "b_ang": 3.146, "c_ang": 3.146}, "PBEsol": {"a_ang": 3.122}, "RPBE": {"a_ang": 3.174, "b_ang": 3.17, "c_ang": 3.17}}, "volume_that_the_guest_adds_good_to_about_1_r2SCAN_ang3": -1.0, "structure_r2SCAN": {"cell_ang": [[0.0, 6.292, 0.0], [6.292, 0.0, 0.0], [0.0, 0.0, -6.3]], "atoms_ang": ["Mo 1.571 4.714 -4.763", "Mo 4.713 1.573 -4.763", "Mo -0.004 -0.002 -3.074", "Mo 1.571 1.573 -1.594", "Mo 3.142 -0.002 -0.126", "Mo -0.004 3.144 -0.126", "Mo 1.571 1.573 -4.763", "Mo 3.142 3.144 -3.149", "Mo 4.713 1.573 -1.594", "Mo 1.571 4.714 -1.594", "Mo 3.142 3.144 -0.007", "Mo 4.713 4.714 -4.763", "Mo -0.004 3.144 -3.210", "Mo 3.142 -0.002 -3.210", "Mo 4.713 4.714 -1.594", "S -0.004 -0.002 0.541"]}}, "path_r2SCAN": {"columns": ["strain_percent", "stress_GPa", "energy_meV_per_atom", "volume_change_percent", "strain_along_x_percent", "strain_along_y_percent", "the_Mo–Mo_bond_that_stretches_most_ang"], "rows": ["0.0 | 0.0 | 0.0 | 0.0 | 0.0 | 0.0 | 3.215", "1.0 | 2.98 | 1.4 | 0.5 | -0.2 | -0.2 | 3.253", "2.5 | 7.18 | 8.8 | 1.3 | -0.6 | -0.6 | 3.311", "5.0 | 13.3 | 33.5 | 2.6 | -1.2 | -1.2 | 3.409", "7.5 | 17.7 | 70.4 | 3.8 | -1.7 | -1.7 | 3.516", "10.0 | 20.0 | 114.7 | 4.9 | -2.3 | -2.3 | 3.645", "12.5 | 20.8 | 161.9 | 6.1 | -2.9 | -2.9 | 3.798", "15.0 | 21.1 | 209.6 | 7.1 | -3.5 | -3.5 | 3.936", "17.5 | 21.0 | 257.0 | 8.0 | -4.1 | -4.1 | 4.06", "20.0 | 20.4 | 302.9 | 8.6 | -4.9 | -4.9 | 4.159"]}, "path_PBEsol_strain_percent_and_stress_GPa": "0.0 0.0; 1.0 3.03; 2.5 7.3; 5.0 13.6; 7.5 18.4; 10.0 21.2; 12.5 21.7; 15.0 21.5; 17.5 20.7", "path_RPBE_strain_percent_and_stress_GPa": "0.0 0.0; 1.0 2.71; 2.5 6.51; 5.0 11.9; 7.5 15.9; 10.0 17.7; 12.5 18.2; 15.0 18.3; 17.5 18.1; 20.0 17.2", "at_the_highest_stress_r2SCAN": {"space_group": "P4mm (99)", "stresses_xx_yy_zz_yz_xz_xy_GPa_tension_positive": [0.0, 0.0, 21.1, 0.0, 0.0, 0.0], "bonds_in_the_cell_with_their_lengths_unstrained_and_here_ang": ["2 Mo–Mo: 3.22 to 3.94", "1 Mo–Mo: 3.16 to 3.71", "4 Mo–S: 3.09 to 3.59", "1 Mo–Mo: 3.14 to 3.54", "8 Mo–Mo: 2.78 to 3.11", "2 Mo–Mo: 3.08 to 3.31", "4 Mo–Mo: 2.73 to 2.92", "12 more sets", "4 Mo–Mo: 3.15 to 3.05", "4 Mo–Mo: 3.15 to 3.04", "4 Mo–Mo: 3.15 to 3.02"], "structure": {"cell_ang": [[0.0, 6.072, 0.0], [6.072, 0.0, 0.0], [0.0, 0.0, -7.245]], "atoms_ang": ["Mo 1.559 4.507 -5.401", "Mo 4.506 1.561 -5.401", "Mo -0.004 -0.002 -3.562", "Mo 1.505 1.507 -1.904", "Mo 3.032 -0.002 -0.405", "Mo -0.004 3.034 -0.405", "Mo 1.559 1.561 -5.401", "Mo 3.032 3.034 -3.476", "Mo 4.559 1.507 -1.904", "Mo 1.505 4.561 -1.904", "Mo 3.032 3.034 0.059", "Mo 4.506 4.507 -5.401", "Mo -0.004 3.034 -3.714", "Mo 3.032 -0.002 -3.714", "Mo 4.559 4.561 -1.904", "S -0.004 -0.002 0.980"]}}, "notes_on_the_results": {"doubts": ["The guest's cell distorts with no load, and only one of that distortion's orientations to the load was followed."]}, "run_times": ["r²SCAN relaxation of the crystal, in VASP, 2 runs (1 atoms): 29 to 178 s each on 16 vCPUs (AMD EPYC).", "r²SCAN relaxations of the crystal with its guest, in VASP (16 atoms): 3,963 s on 32 vCPUs (Intel Xeon).", "r²SCAN relaxations along the path, in VASP, 5 runs (16 atoms): 1,490 to 2,157 s each on 32 vCPUs (AMD EPYC, Intel Xeon).", "r²SCAN relaxations along the path, in VASP, 2 runs (1 atoms): 404 to 839 s each on 16 vCPUs (AMD EPYC).", "r²SCAN phonons and stiffness of the unstrained crystal, in VASP (32 atoms): 2,504 s on 32 vCPUs (Intel Xeon).", "r²SCAN phonons and stiffness of the strained crystal, in VASP (32 atoms): 2,670 s on 32 vCPUs (Intel Xeon).", "r²SCAN single point at the peak, and a trial of moments, in VASP (16 atoms): 1,441 s on 32 vCPUs (AMD EPYC).", "PBEsol relaxation of the crystal, in VASP (16 atoms): 818 s on 32 vCPUs (AMD EPYC).", "PBEsol relaxations along the path, in VASP, 4 runs (16 atoms): 530 to 1,658 s each on 32 vCPUs (AMD EPYC).", "PBEsol relaxation of the crystal, in VASP (1 atoms): 20 s on 16 vCPUs (AMD EPYC).", "PBEsol relaxations along the path, in VASP (1 atoms): 135 s on 16 vCPUs (AMD EPYC).", "RPBE relaxation of the crystal, in VASP (16 atoms): 883 s on 32 vCPUs (AMD EPYC).", "RPBE relaxations along the path, in VASP, 4 runs (16 atoms): 521 to 1,512 s each on 32 vCPUs (AMD EPYC, Intel Xeon).", "RPBE relaxation of the crystal, in VASP (1 atoms): 20 s on 16 vCPUs (AMD EPYC).", "RPBE relaxations along the path, in VASP (1 atoms): 184 s on 16 vCPUs (AMD EPYC)."]}